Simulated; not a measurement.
{"property": "wetting of a surface by a metal: the energies of its first pseudomorphic layers", "metal": "Re", "substrate": "Ag(111)", "series": ["Whole layers on Ag(111), by the metal", "Whole layers of Re, by the substrate"], "slab": "The slab was cut from the bulk crystal, and its lowest 2 atoms are held. Its cell has 8 atoms.", "method": "Plane-wave PAW DFT, with a dipole correction, a 17×17 k-mesh and 0.15 eV of Gaussian smearing, from which the energies are extrapolated to none. r²SCAN+rVV10 (cutoff 450 eV) chose the structures. PBEsol (420 eV), rev-vdW-DF2 (420 eV) and RPBE (420 eV) relaxed those again wherever they give a value, with no wider search. Each of these has its own lattice constant. In the DFT code each final energy had a search for lower electronic states with collinear spins, which doesn't try every magnetic order. There is no spin–orbit, zero-point or thermal term, and no vibrations were calculated. The free atom is in each method's lowest state, which needn't be the real atom's.", "search": "Each layer has one atom in the face's smallest cell. It was relaxed from each deep hollow of the best stack so far. Each method then relaxed the best again from a shifted start with no symmetry, while the other places may be saddles. The buried layer began as the first, with its atom and the substrate's top one swapped. The face's smallest cell allows nothing with a longer period, such as a slightly denser or looser layer, a dislocation, a ripple, or an alloy or antiferromagnetic order within a layer, any of which could lie lower. The clean face is unreconstructed too, which favours wetting where the real one reconstructs.", "definitions": "A layer's energy is the best stack's with it less the best without it, for each atom, over the unstrained bulk metal. If the first is negative, a whole layer is lower than large islands on this bare surface, so the metal wets it in equilibrium. If it's positive, this pseudomorphic layer alone doesn't wet.", "known_errors": "This method missed our own mark against measurements. In r²SCAN+rVV10 the first layer's sign gave the observed growth in 29 of 35 pairs, and wrongly said 'wets' in 1 and 'does not wet' in 5, while guessing that metals alone are wetted gets 29. Most of the latter misses are cobalt's. Real growth needn't be in equilibrium, and no nitride or carbide was among those pairs. On twelve of their own faces, metals' layers, which should be zero, were within 0.04 eV of it (about 1% of their cohesive energies). The smallest cell can hold a layer that isn't stable. Growing a stack layer by layer can miss a lower one. ", "layers'_energies_over_the_bulk_metal_eV": {"layer 1": {"r²SCAN+rVV10": 2.31, "PBEsol": 2.16, "rev-vdW-DF2": 2.23, "RPBE": 2.48}, "layer 2": {"r²SCAN+rVV10": -0.77, "PBEsol": -0.73, "rev-vdW-DF2": -0.72, "RPBE": -0.74}, "layer 3": {"r²SCAN+rVV10": 0.5, "PBEsol": 0.44, "rev-vdW-DF2": 0.48, "RPBE": 0.57}}, "agreement_on_the_sign": {"layer 1": "all 4 methods agree", "layer 2": "all 4 methods agree", "layer 3": "all 4 methods agree"}, "first_layer's_change_of_the_surface_energy_J_per_m2": {"r²SCAN+rVV10": 5.13, "PBEsol": 4.85, "rev-vdW-DF2": 4.88, "RPBE": 5.17}, "first_layer's_binding_against_free_atoms_eV": {"r²SCAN+rVV10": 5.65, "PBEsol": 6.63, "rev-vdW-DF2": 5.86, "RPBE": 4.57}, "first_layer_buried_under_the_substrate's_top_layer_over_lying_on_it_eV": {"r²SCAN+rVV10": -0.44, "PBEsol": -0.46, "rev-vdW-DF2": -0.46, "RPBE": -0.52}, "free_atom's_unpaired_electrons": {"r²SCAN+rVV10": 5.0, "PBEsol": 5.0, "rev-vdW-DF2": 5.0, "RPBE": 5.0}, "bulk_metal_cohesive_energy_eV": {"r²SCAN+rVV10": 7.96, "PBEsol": 8.79, "rev-vdW-DF2": 8.08, "RPBE": 7.04}, "in_r²SCAN+rVV10": {"surface_cell_ang": [[2.883, 0.0], [1.441, 2.497]], "bulk_metal": "hcp, with a = 2.752 Å and c = 4.453 Å", "principal_strains_of_the_layers_percent": {"against its own hcp (0001)": [4.8, 4.8]}, "clean_slab": {"work_function_eV": 4.48}, "with 1 layer": {"neighbours_beneath_from_the_first_layer_up": ["3 Ag at 2.84 Å, and straight above Ag at a depth of 7.01 Å"], "top_layer's_other_places_over_this_one_eV": {"3 Ag at 2.84 Å, and straight above Ag at a depth of 4.67 Å": 0.0}, "bader_charges_from_the_first_layer_up_e": [0.02], "Hirshfeld_moments_from_the_first_layer_up_muB": [0.42], "top_layer's_d_band_centre_within_-10_to_8_eV_of_the_Fermi_level_eV": -0.51, "work_function_eV": 5.89, "atoms_ang": ["Ag 1.441 0.832 2.000", "Ag 2.883 1.664 4.354", "Ag 0.000 0.000 6.705", "Ag 1.440 0.832 9.062", "Ag 2.882 1.664 11.418", "Ag -0.002 -0.001 13.778", "Ag 1.439 0.831 16.135", "Ag 2.880 1.663 18.490", "Re 4.321 2.495 20.789"]}, "with 2 layers": {"neighbours_beneath_from_the_first_layer_up": ["3 Ag at 2.89 Å, and straight above Ag at a depth of 7.07 Å", "3 Re at 2.57 Å, and straight above Ag at a depth of 4.32 Å"], "top_layer's_other_places_over_this_one_eV": {"3 Re at 2.58 Å, and straight above Ag at a depth of 6.73 Å": 0.09}, "bader_charges_from_the_first_layer_up_e": [0.1, -0.04], "Hirshfeld_moments_from_the_first_layer_up_muB": [0.0, 0.0], "top_layer's_d_band_centre_within_-10_to_8_eV_of_the_Fermi_level_eV": -0.33, "work_function_eV": 4.88, "atoms_ang": ["Ag 1.441 0.832 2.000", "Ag 2.883 1.664 4.354", "Ag -0.002 -0.001 6.705", "Ag 1.438 0.830 9.064", "Ag 2.878 1.661 11.419", "Ag -0.007 -0.004 13.780", "Ag 1.433 0.827 16.143", "Ag 2.874 1.659 18.492", "Re 4.315 2.491 20.854", "Re 7.198 4.155 22.814"]}, "with 3 layers": {"neighbours_beneath_from_the_first_layer_up": ["3 Ag at 2.88 Å, and straight above Ag at a depth of 7.07 Å", "2 Re at 2.66 Å and 1 Re at 2.68 Å, and straight above Ag at a depth of 4.44 Å", "2 Re at 2.65 Å and 1 Re at 2.67 Å, and straight above Re at a depth of 4.15 Å"], "top_layer's_other_places_over_this_one_eV": {"3 Re at 2.65 Å, and straight above Ag at a depth of 8.87 Å": 0.02}, "bader_charges_from_the_first_layer_up_e": [0.0, 0.17, -0.1], "Hirshfeld_moments_from_the_first_layer_up_muB": [0.0, 0.0, 0.0], "top_layer's_d_band_centre_within_-10_to_8_eV_of_the_Fermi_level_eV": -0.44, "work_function_eV": 4.85, "atoms_ang": ["Ag 1.441 0.832 2.000", "Ag 2.883 1.664 4.354", "Ag 0.003 0.000 6.706", "Ag 1.448 0.831 9.066", "Ag 2.894 1.663 11.422", "Ag 0.015 -0.002 13.784", "Ag 1.461 0.830 16.145", "Ag 2.906 1.662 18.497", "Re 4.350 2.494 20.850", "Re 7.251 4.154 22.933", "Re 8.673 4.991 25.003"]}, "with the buried layer": {"top_atoms_ang": ["Ag 0.000 0.000 13.799", "Ag 1.441 0.832 16.147", "Re 2.882 1.665 18.446", "Ag 5.765 3.329 20.742"]}}, "run_times": ["r²SCAN+rVV10 relaxation of a bulk metal in the DFT code, 2 runs (1 to 2 atoms): 8 to 15 s each on 8 vCPUs (AMD EPYC).", "r²SCAN+rVV10 relaxation of a clean slab (8 atoms): 63 s on 16 vCPUs (AMD EPYC).", "r²SCAN+rVV10 relaxation of whole layers, with the search for lower states, in the DFT code, 9 runs (9 to 11 atoms): 334 to 1,014 s each on 8 vCPUs (AMD EPYC).", "r²SCAN+rVV10 relaxation of whole layers from a shifted start, with no symmetry, in the DFT code, 4 runs (9 to 11 atoms): 82 to 316 s each on 8 vCPUs (AMD EPYC).", "PBEsol relaxation of a bulk metal in the DFT code, 2 runs (1 to 2 atoms): 8 to 9 s each on 8 vCPUs (AMD EPYC).", "PBEsol relaxation of a clean slab (8 atoms): 5 s on 16 vCPUs (AMD EPYC).", "PBEsol relaxation of whole layers, with the search for lower states, in the DFT code, 4 runs (9 to 11 atoms): 118 to 340 s each on 8 vCPUs (AMD EPYC).", "PBEsol relaxation of whole layers from a shifted start, with no symmetry, in the DFT code, 4 runs (9 to 11 atoms): 57 to 223 s each on 8 vCPUs (AMD EPYC).", "rev-vdW-DF2 relaxation of a bulk metal in the DFT code, 2 runs (1 to 2 atoms): 6 to 11 s each on 8 vCPUs (AMD EPYC).", "rev-vdW-DF2 relaxation of a clean slab (8 atoms): 5 s on 16 vCPUs (AMD EPYC).", "rev-vdW-DF2 relaxation of whole layers, with the search for lower states, in the DFT code, 4 runs (9 to 11 atoms): 152 to 242 s each on 8 vCPUs (AMD EPYC).", "rev-vdW-DF2 relaxation of whole layers from a shifted start, with no symmetry, in the DFT code, 4 runs (9 to 11 atoms): 39 to 166 s each on 8 vCPUs (AMD EPYC).", "RPBE relaxation of a bulk metal in the DFT code, 2 runs (1 to 2 atoms): 8 s each on 8 vCPUs (AMD EPYC).", "RPBE relaxation of a clean slab (8 atoms): 5 s on 16 vCPUs (AMD EPYC).", "RPBE relaxation of whole layers, with the search for lower states, in the DFT code, 4 runs (9 to 11 atoms): 151 to 466 s each on 8 vCPUs (AMD EPYC).", "RPBE relaxation of whole layers from a shifted start, with no symmetry, in the DFT code, 4 runs (9 to 11 atoms): 44 to 154 s each on 8 vCPUs (AMD EPYC).", "r²SCAN+rVV10 single point of a clean slab, with the search for lower states, in the DFT code (8 atoms): 64 s on 16 vCPUs (AMD EPYC).", "r²SCAN+rVV10 states of a free atom in the DFT code (1 atoms): 34 s on 8 vCPUs (AMD EPYC).", "PBEsol single point of a clean slab, with the search for lower states, in the DFT code (8 atoms): 34 s on 16 vCPUs (AMD EPYC).", "PBEsol states of a free atom in the DFT code (1 atoms): 11 s on 8 vCPUs (AMD EPYC).", "rev-vdW-DF2 single point of a clean slab, with the search for lower states, in the DFT code (8 atoms): 40 s on 16 vCPUs (AMD EPYC).", "rev-vdW-DF2 states of a free atom in the DFT code (1 atoms): 17 s on 8 vCPUs (AMD EPYC).", "RPBE single point of a clean slab, with the search for lower states, in the DFT code (8 atoms): 42 s on 16 vCPUs (AMD EPYC).", "RPBE states of a free atom in the DFT code (1 atoms): 10 s on 8 vCPUs (AMD EPYC)."]}